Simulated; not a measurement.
{"series": "Adsorption of aldehydes and ketones on bare Cu₂O(111)", "what_changes": "the groups on the carbonyl", "about": "These values are gathered from the members' own records, and the series may have further members that aren't given here. A pair of members is compared in the methods that have both. The methods disagree on it if two put it in opposite orders, each by more than any stated margin, and it's otherwise too close to tell if one is within that margin. Signs are counted likewise. A percentage is null where the mean size is within the margin. Agreement between methods doesn't show that they're right.", "quantities": [{"quantity": "adsorption energy, in eV", "methods_and_checks": ["Plane-wave PAW DFT, with one adsorbate in a periodic slab's cell. A learned potential proposed the poses, r²SCAN+rVV10 relaxed the best, and the other functionals took its lowest structure, which they relaxed again on metals and left as it was elsewhere, so another form may be lower in them. Each value is for the lowest structure found in which the adsorbate stays whole, counted from the clean slab and the free adsorbate, and is negative for binding. A member that reacted in every start, or in effect in its lowest structure, is missing. Reactions weren't searched for and no barrier was calculated, so a member with no remark on a lower product may be only metastable too. Members can also differ in their cell, as each one's coverage shows, and unlike surfaces in their slab's thickness and in how fully they're ended."], "members": [{"member": "MeCHO", "note": "0.8 per nm²; O bonded to the surface's Cu at 1.87 Å; counted from a metastable form of the clean slab; its own record has a doubt", "r²SCAN+rVV10": -1.19, "rev-vdW-DF2": -1.08, "RPBE-D3": -0.94, "HSE06-D3": -1.19, "ωB97M-V": -1.29}, {"member": "acetone", "note": "0.8 per nm²; O bonded to the surface's Cu at 1.86 Å; counted from another form of the clean slab, 0.11 eV below its first in r²SCAN+rVV10", "r²SCAN+rVV10": -1.31, "rev-vdW-DF2": -1.15, "RPBE-D3": -1.12, "HSE06-D3": -1.33, "ωB97M-V": -1.39}, {"member": "butanal", "note": "0.8 per nm²; O bonded to the surface's Cu at 1.87 Å; counted from another form of the clean slab, 0.11 eV below its first in r²SCAN+rVV10", "r²SCAN+rVV10": -1.33, "rev-vdW-DF2": -1.13, "RPBE-D3": -1.2, "HSE06-D3": -1.35, "ωB97M-V": -1.38}, {"member": "benzaldehyde", "note": "0.8 per nm²; O bonded to the surface's Cu at 1.89 Å; counted from another form of the clean slab, 0.11 eV below its first in r²SCAN+rVV10", "r²SCAN+rVV10": -1.7, "rev-vdW-DF2": -1.24, "RPBE-D3": -1.31, "HSE06-D3": -1.46, "ωB97M-V": -1.32}], "agreement": {"margin": 0.05, "all methods": {"on_each_member's_sign": {"agree": 4, "disagree": 0}, "on_each_pair's_order": {"agree": 1, "disagree": 2, "too_close_to_tell": 3}}, "rev-vdW-DF2 against r²SCAN+rVV10": {"on_each_member's_sign": {"agree": 4, "disagree": 0}, "on_each_pair's_order": {"agree": 4, "disagree": 0, "too_close_to_tell": 2}, "mean_difference": 0.233, "mean_absolute_difference_as_percent_of_the_mean_size": 16.8, "mean_absolute_difference_in_changes_between_members_as_percent_of_their_mean_size": 70.3}, "RPBE-D3 against r²SCAN+rVV10": {"on_each_member's_sign": {"agree": 4, "disagree": 0}, "on_each_pair's_order": {"agree": 5, "disagree": 0, "too_close_to_tell": 1}, "mean_difference": 0.24, "mean_absolute_difference_as_percent_of_the_mean_size": 17.4, "mean_absolute_difference_in_changes_between_members_as_percent_of_their_mean_size": 54.2}, "HSE06-D3 against r²SCAN+rVV10": {"on_each_member's_sign": {"agree": 4, "disagree": 0}, "on_each_pair's_order": {"agree": 5, "disagree": 0, "too_close_to_tell": 1}, "mean_difference": 0.05, "mean_absolute_difference_as_percent_of_the_mean_size": 5.1, "mean_absolute_difference_in_changes_between_members_as_percent_of_their_mean_size": 51.6}, "ωB97M-V against r²SCAN+rVV10": {"on_each_member's_sign": {"agree": 4, "disagree": 0}, "on_each_pair's_order": {"agree": 2, "disagree": 2, "too_close_to_tell": 2}, "mean_difference": 0.0375, "mean_absolute_difference_as_percent_of_the_mean_size": 11.0, "mean_absolute_difference_in_changes_between_members_as_percent_of_their_mean_size": 94.8}}}]}